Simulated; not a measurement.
{"material": "Pmmn CrSBr(001) on P6₃/m Si₃N₄(10-10)", "family": "junctions of semiconductors and insulators", "design": {"substrate": "Si3N4", "film": "CrSBr", "fit": 1}, "method": "One abrupt interface between two stoichiometric slabs in vacuum, at 0 K, with the film strained to the substrate. Indices are on the axes of each space group's standard setting. Each crystal was relaxed beforehand in r²SCAN+rVV10 in VASP. The learned potential PET-MAD ranked its faces and endings, and with D3 chose the arrangement, and but for magnetic metals and some other magnets set the film's thinning and inner displacements and each slab's far face, which DFT holds as they are. r²SCAN+rVV10 in our DFT code (PAW, 480 eV, dipole correction) relaxed up to 6 Å on each side of the interface, and the same atoms of each slab alone, for up to three pairs of endings. The values are those of the pair with the highest work of separation less the cost of its two cuts, which is the potential's less what the bare slabs gain in DFT. Band edges are those of the unstrained bulk crystals in HSE06, plus any spin–orbit shift from r²SCAN in VASP, lined up by the atoms' potentials in each slab's middle, and followed to the interface along any field there.", "check_against_measurements": {"summary": "The valence offsets were compared with published measurements on 103 pairs, whatever face was measured, and the conduction offsets on 40, many of them derived from measured gaps. They were 0.91 and 0.93 eV off (root mean square). Half of the valence offsets were within 0.38 eV, but 19 missed by over 1 eV, and the worst by 3.9 eV. Sorted afterwards, those with a face that is said to be made neutral by a partly filled plane, or with a warning of a field, did no better than predicting no change, and those with a gap of over 6 eV were about 1.2 eV off. The work and the dipole are unchecked. About a fifth of the library was added after this comparison: most of its magnets, ordered alloys and semimetals, every crystal of over 24 atoms, and those with Pr, Nd or a noble gas.", "properties": {"valence offset": {"bar": "missed, with a mean error in a change of 0.92 eV, against a bar of 0.35 and 1.76 for predicting no change", "least_change_taken_as_resolved": "0.95 eV"}, "conduction offset": {"bar": "missed, with a mean error in a change of 0.70 eV, against a bar of 0.35 and 1.42 for predicting no change", "least_change_taken_as_resolved": "0.95 eV"}}}, "warnings": ["HSE06 can miss a magnet's gap by over 1 eV. It makes those of iron(III)'s and chromium(III)'s oxides too wide, and those of manganese(II)'s compounds too narrow.", "Nothing tests how far the two crystals would react in time, or whether this interface could be grown. Other faces, endings or oxygen contents can give very different values."], "caution": "Some of these results are doubtful; see the notes after them.", "substrate": {"formula": "Si3N4", "space_group": "P6_3/m", "lattice_lengths_A": [7.597, 7.597, 2.903], "face": "(10-10)", "cells_in_the_ending": 1, "outer_planes_before_relaxing": "Si, N₃ at 0.6 Å, Si at 1.1 Å, Si at 1.5 Å", "on_the_relaxed_bare_face": "each element's outermost atom lies at a depth of 0.0 Å for N and 0.1 Å for Si", "hse06_gap_eV": 5.79, "r2scan_rvv10_gap_without_spin_orbit_coupling_eV": 4.97, "spin_orbit_coupling_included": false, "bare_ionisation_energy_eV": 7.83, "bare_electron_affinity_eV": 2.04}, "film": {"formula": "CrSBr", "space_group": "Pmmn", "lattice_lengths_A": [3.525, 4.746, 7.974], "face": "(001)", "cells_in_the_ending": 1, "outer_planes_before_relaxing": "Br, Cr at 1.8 Å, S at 2.2 Å", "on_the_relaxed_bare_face": "each element's outermost atom lies at a depth of 0.0 Å for Br, 1.8 Å for Cr and 2.2 Å for S", "note": "The lattice lengths are the unstrained crystal's, and the bare levels the strained film's.", "hse06_gap_eV": 1.73, "r2scan_rvv10_gap_without_spin_orbit_coupling_eV": 0.89, "spin_orbit_coupling_included": true, "bare_ionisation_energy_eV": 6.86, "bare_electron_affinity_eV": 5.12}, "fit": "4 cells of CrSBr(001) on 3 of Si₃N₄(10-10), with [2-10] along [1-213], in 66.2 Å² and 198 atoms; the film is strained by +3.3% and −4.3% in the plane and +0.5% along its normal", "values": {"valence_offset_eV": 0.71, "conduction_offset_eV": -3.35, "work_of_separation_J_per_m2": 0.42, "shortest_distance_across_A": 2.39, "interface_dipole_eV": -0.26, "alignment": "straddling (type I), with the lower conduction edge in CrSBr and the higher valence edge in CrSBr"}, "standard_errors": {}, "definitions": {"valence_offset_eV": "The film's valence edge less the substrate's.", "conduction_offset_eV": "The film's conduction edge less the substrate's.", "work_of_separation_J_per_m2": "The energy to part the interface into two relaxed slabs, with the film still strained.", "shortest_distance_across_A": "The shortest distance between an atom of the substrate and one of the film.", "interface_dipole_eV": "How far joining raises the film's levels against the substrate's, from where a common vacuum level puts them."}, "search": ["the learned potential PET-MAD, with D3's dispersion, relaxed 32 placings, and has a work of separation of 0.30 J/m² for this one", "Si₃N₄ ends, before relaxing and in one cell of its face, in Si, N₃ at 0.6 Å, Si at 1.1 Å, Si at 1.5 Å", "CrSBr ends, before relaxing and in one cell of its face, in Br, Cr at 1.8 Å, S at 2.2 Å", "the potential has no spin, and was given Al in place of Cr", "in the search, magnetic CrSBr kept its bulk's structure throughout"], "other_endings": [], "bonding": "shortest distance across 2.39 Å (Br–Si, the film's atom first); contacts within 1.17 times their covalent radii and 0.7 Å of both atoms' shortest: Br–Si 1.5 per nm² at 2.39 Å", "magnetism": ["bulk CrSBr is ferromagnetic, with 3.1 µB on Cr and 3.0 µB for each formula unit, which came lowest from 7 collinear starts in VASP's r²SCAN before it was relaxed, though another nearly ties with it; longer and non-collinear orders weren't tried, and the real crystal's may differ", "in our DFT code's spheres, which differ from VASP's, its magnetic atoms nearest the interface have 2.8 µB on Cr, against 2.8 µB on Cr at the bare face; inside the slab they have 2.8 µB on Cr", "CrSBr's spin–orbit shifts are for one arbitrary direction of its spins", "with spins started as in the bulk, the joined cell has 72.0 µB, and its parts 72.0"], "moments_of_the_structures_atoms_bohr_magnetons": [-0.0, 0.0, 0.0, 0.0, 0.0, 0.0, 0.0, 0.0, 0.0, -0.0, 0.0, 0.0, -0.0, 0.0, -0.0, 0.0, -0.0, -0.0, 0.0, 0.0, 0.0, 0.0, 0.0, 0.0, 0.0, -0.0, 0.0, 0.0, 0.0, -0.0, 0.0, 0.0, 0.0, 0.0, 0.0, -0.0, 0.0, -0.0, -0.0, 0.0, -0.13, 0.0, -0.0, 0.0, -0.0, 0.0, 0.0, -0.0, 0.0, 0.0, 0.0, 0.0, 0.0, 0.0, 0.0, 0.0, -0.0, -0.0, 0.0, -0.0, -0.0, 0.0, 0.0, 0.0, 0.0, 0.0, 0.0, -0.0, 0.0, 0.0, 0.0, -0.0, 0.0, 0.0, 0.0, 0.0, 0.0, -0.0, -0.0, -0.0, -0.0, 0.0, -0.09, 0.0, 0.0, 0.0, -0.0, 0.0, 0.0, -0.0, 0.0, 0.0, 0.0, -0.0, 0.0, 0.0, 0.0, -0.0, 0.0, 0.0, -0.0, -0.0, 0.0, -0.0, 0.0, 0.0, 0.0, 0.0, 0.0, -0.0, 0.0, 0.0, 0.0, -0.0, 0.0, 0.0, 0.0, 0.0, 0.0, -0.0, -0.0, -0.0, -0.0, 0.0, -0.12, 0.0, 0.0, 2.76, -0.11, -0.11, 2.77, 0.0, 0.0, 2.77, -0.11, -0.11, 2.77, 0.0, -0.0, 2.81, -0.12, -0.1, 2.85, 0.0, 0.0, 2.76, -0.11, -0.11, 2.77, 0.0, 0.0, 2.77, -0.11, -0.11, 2.77, 0.0, -0.0, 2.79, -0.11, -0.1, 2.84, 0.0, 0.0, 2.76, -0.11, -0.11, 2.77, 0.0, 0.0, 2.77, -0.11, -0.11, 2.77, 0.0, -0.0, 2.79, -0.11, -0.1, 2.83, -0.0, 0.0, 2.76, -0.11, -0.11, 2.77, 0.0, 0.0, 2.77, -0.11, -0.11, 2.77, 0.0, -0.0, 2.81, -0.12, -0.1, 2.83, 0.0], "structure": {"cell_A": [[2.903, 7.597, 0.0], [-8.708, 0.0, 0.0], [0.0, 0.0, 56.0]], "symbols": "Si N N N Si Si N N Si Si N N N Si Si N N N Si Si N N Si Si N N N Si Si N N N Si Si N N Si Si N N N Si Si N N N Si Si N N Si Si N N N Si Si N N N Si Si N N Si Si N N N Si Si N N N Si Si N N Si Si N N N Si Si N N N Si Si N N Si Si N N N Si Si N N N Si Si N N Si Si N N N Si Si N N N Si Si N N Si Si N N N Si Br Cr S S Cr Br Br Cr S S Cr Br Br Cr S S Cr Br Br Cr S S Cr Br Br Cr S S Cr Br Br Cr S S Cr Br Br Cr S S Cr Br Br Cr S S Cr Br Br Cr S S Cr Br Br Cr S S Cr Br Br Cr S S Cr Br Br Cr S S Cr Br", "substrate_atoms": 126, "positions_from_the_learned_potential_A": [[-5.08, 7.37, 7.12], [-3.63, 3.79, 6.94], [-3.63, 6.57, 7.06], [-5.08, 1.39, 7.25], [-3.63, 2.33, 7.65], [-3.63, 5.01, 8.02], [-5.08, 5.27, 8.97], [-3.63, 2.35, 9.41], [-5.08, 2.41, 10.35], [-5.08, 5.4, 10.71], [-3.63, 6.23, 11.15], [-5.08, 1.01, 11.37], [-5.08, 3.8, 11.37], [-3.63, 0.22, 11.86], [-5.08, 3.58, 13.1], [-3.63, 7.6, 13.58], [-3.63, 2.78, 13.6], [-5.08, 5.17, 13.8], [-3.63, 6.0, 14.25], [-3.63, 1.38, 14.62], [-5.08, 1.41, 15.57], [-3.63, 6.19, 15.97], [-5.08, 6.22, 16.92], [-5.08, 1.59, 17.29], [-3.63, 2.43, 17.74], [-5.08, 4.82, 17.94], [-5.08, 0.0, 17.96], [-3.63, 4.01, 18.44], [-5.08, 7.38, 19.68], [-3.62, 3.79, 20.15], [-3.63, 6.58, 20.14], [-5.08, 1.36, 20.41], [-3.64, 2.21, 20.85], [-3.62, 5.19, 21.17], [-5.06, 5.27, 22.08], [-3.65, 2.42, 22.58], [-5.1, 2.67, 23.55], [-5.09, 5.42, 23.83], [-3.63, 6.32, 24.26], [-5.09, 1.14, 24.55], [-5.12, 3.95, 24.57], [-3.64, 0.34, 24.51], [-2.18, 7.37, 7.12], [-0.72, 3.79, 6.94], [-0.73, 6.57, 7.06], [-2.18, 1.39, 7.25], [-0.73, 2.33, 7.65], [-0.73, 5.01, 8.02], [-2.18, 5.27, 8.97], [-0.73, 2.35, 9.41], [-2.18, 2.41, 10.35], [-2.18, 5.4, 10.71], [-0.73, 6.23, 11.15], [-2.18, 1.01, 11.37], [-2.18, 3.8, 11.37], [-0.73, 0.22, 11.86], [-2.18, 3.58, 13.1], [-0.73, 7.6, 13.58], [-0.73, 2.78, 13.6], [-2.18, 5.17, 13.8], [-0.73, 6.0, 14.25], [-0.73, 1.38, 14.62], [-2.18, 1.41, 15.57], [-0.73, 6.19, 15.97], [-2.18, 6.22, 16.92], [-2.18, 1.59, 17.29], [-0.73, 2.43, 17.74], [-2.18, 4.82, 17.94], [-2.18, 0.0, 17.96], [-0.73, 4.01, 18.44], [-2.18, 7.38, 19.68], [-0.73, 3.76, 20.19], [-0.73, 6.57, 20.13], [-2.18, 1.35, 20.43], [-0.72, 2.16, 20.87], [-0.73, 5.19, 21.17], [-2.18, 5.26, 22.11], [-0.71, 2.11, 22.7], [-2.24, 2.65, 23.59], [-2.19, 5.38, 23.87], [-0.73, 6.32, 24.24], [-2.2, 1.13, 24.51], [-2.17, 3.92, 24.58], [-0.7, 0.53, 23.97], [0.72, 7.37, 7.12], [-6.53, 3.79, 6.94], [2.18, 6.57, 7.06], [-7.98, 1.39, 7.25], [-6.53, 2.33, 7.65], [-6.53, 5.01, 8.02], [0.73, 5.27, 8.97], [-6.53, 2.35, 9.41], [0.73, 2.41, 10.35], [0.72, 5.4, 10.71], [2.18, 6.23, 11.15], [-7.98, 1.01, 11.37], [0.73, 3.8, 11.37], [-6.53, 0.22, 11.86], [0.73, 3.58, 13.1], [2.18, 7.6, 13.58], [-6.53, 2.78, 13.6], [0.73, 5.17, 13.8], [2.18, 6.0, 14.25], [-6.53, 1.38, 14.62], [-7.98, 1.41, 15.57], [2.18, 6.19, 15.97], [0.73, 6.22, 16.92], [-7.98, 1.59, 17.29], [-6.53, 2.43, 17.74], [0.73, 4.82, 17.94], [-7.98, 0.0, 17.96], [-6.53, 4.01, 18.44], [0.73, 7.38, 19.68], [-6.53, 3.79, 20.15], [2.18, 6.59, 20.16], [-7.97, 1.35, 20.42], [-6.52, 2.21, 20.85], [-6.53, 5.19, 21.17], [0.71, 5.26, 22.08], [-6.52, 2.44, 22.56], [0.82, 2.67, 23.61], [0.75, 5.44, 23.81], [2.19, 6.45, 24.05], [-7.94, 1.16, 24.56], [0.75, 3.99, 24.55], [-6.54, 0.3, 24.76], [-0.67, 1.09, 49.06], [-2.13, 0.14, 47.27], [2.23, 5.84, 46.86], [-0.67, 1.09, 45.65], [-5.03, 6.79, 45.24], [2.23, 5.84, 43.45], [-0.67, 1.09, 41.04], [-2.13, 0.14, 39.25], [2.23, 5.84, 38.84], [-0.67, 1.09, 37.63], [-5.03, 6.79, 37.22], [2.23, 5.84, 35.44], [-0.67, 1.09, 33.02], [-2.13, 0.14, 31.23], [2.23, 5.84, 30.83], [-0.67, 1.09, 29.61], [-5.03, 6.79, 29.21], [2.23, 5.84, 27.42], [-6.48, 2.99, 49.06], [0.78, 2.04, 47.27], [-6.48, 0.14, 46.86], [-6.48, 2.99, 45.65], [-5.03, 1.09, 45.24], [-6.48, 0.14, 43.45], [-6.48, 2.99, 41.04], [0.78, 2.04, 39.25], [-6.48, 0.14, 38.84], [-6.48, 2.99, 37.63], [-5.03, 1.09, 37.22], [-6.48, 0.14, 35.44], [-6.48, 2.99, 33.02], [0.78, 2.04, 31.23], [-6.48, 0.14, 30.83], [-6.48, 2.99, 29.61], [-5.03, 1.09, 29.21], [-6.48, 0.14, 27.42], [-0.67, 6.79, 49.06], [-2.13, 5.84, 47.27], [-0.67, 3.94, 46.86], [-0.67, 6.79, 45.65], [0.78, 4.89, 45.24], [-0.67, 3.94, 43.45], [-0.67, 6.79, 41.04], [-2.13, 5.84, 39.25], [-0.67, 3.94, 38.84], [-0.67, 6.79, 37.63], [0.78, 4.89, 37.22], [-0.67, 3.94, 35.44], [-0.67, 6.79, 33.02], [-2.13, 5.84, 31.23], [-0.67, 3.94, 30.83], [-0.67, 6.79, 29.61], [0.78, 4.89, 29.21], [-0.67, 3.94, 27.42], [-3.58, 4.89, 49.06], [-5.03, 3.94, 47.27], [-3.58, 2.04, 46.86], [-3.58, 4.89, 45.65], [-2.13, 2.99, 45.24], [-3.58, 2.04, 43.45], [-3.58, 4.89, 41.04], [-5.03, 3.94, 39.25], [-3.58, 2.04, 38.84], [-3.58, 4.89, 37.63], [-2.13, 2.99, 37.22], [-3.58, 2.04, 35.44], [-3.58, 4.89, 33.02], [-5.03, 3.94, 31.23], [-3.58, 2.04, 30.83], [-3.58, 4.89, 29.61], [-2.13, 2.99, 29.21], [-3.58, 2.04, 27.42]], "relaxed_positions_A": [[-5.08, 7.37, 7.12], [-3.63, 3.79, 6.94], [-3.63, 6.57, 7.06], [-5.08, 1.39, 7.25], [-3.63, 2.33, 7.65], [-3.63, 5.01, 8.02], [-5.08, 5.27, 8.97], [-3.63, 2.35, 9.41], [-5.08, 2.41, 10.35], [-5.08, 5.4, 10.71], [-3.63, 6.23, 11.15], [-5.08, 1.01, 11.37], [-5.08, 3.8, 11.37], [-3.63, 0.22, 11.86], [-5.08, 3.58, 13.1], [-3.63, 7.6, 13.58], [-3.63, 2.78, 13.6], [-5.08, 5.17, 13.8], [-3.63, 6.0, 14.25], [-3.63, 1.38, 14.62], [-5.08, 1.41, 15.57], [-3.63, 6.19, 15.97], [-5.08, 6.22, 16.92], [-5.08, 1.59, 17.29], [-3.63, 2.43, 17.74], [-5.08, 4.82, 17.94], [-5.08, 0.0, 17.96], [-3.63, 4.01, 18.44], [-5.08, 7.38, 19.68], [-3.62, 3.79, 20.15], [-3.63, 6.57, 20.14], [-5.08, 1.36, 20.4], [-3.63, 2.21, 20.86], [-3.62, 5.19, 21.17], [-5.07, 5.27, 22.09], [-3.64, 2.41, 22.58], [-5.1, 2.65, 23.55], [-5.08, 5.43, 23.84], [-3.63, 6.34, 24.26], [-5.1, 1.13, 24.55], [-5.12, 3.95, 24.56], [-3.64, 0.34, 24.53], [-2.18, 7.37, 7.12], [-0.72, 3.79, 6.94], [-0.73, 6.57, 7.06], [-2.18, 1.39, 7.25], [-0.73, 2.33, 7.65], [-0.73, 5.01, 8.02], [-2.18, 5.27, 8.97], [-0.73, 2.35, 9.41], [-2.18, 2.41, 10.35], [-2.18, 5.4, 10.71], [-0.73, 6.23, 11.15], [-2.18, 1.01, 11.37], [-2.18, 3.8, 11.37], [-0.73, 0.22, 11.86], [-2.18, 3.58, 13.1], [-0.73, 7.6, 13.58], [-0.73, 2.78, 13.6], [-2.18, 5.17, 13.8], [-0.73, 6.0, 14.25], [-0.73, 1.38, 14.62], [-2.18, 1.41, 15.57], [-0.73, 6.19, 15.97], [-2.18, 6.22, 16.92], [-2.18, 1.59, 17.29], [-0.73, 2.43, 17.74], [-2.18, 4.82, 17.94], [-2.18, 0.0, 17.96], [-0.73, 4.01, 18.44], [-2.18, 7.38, 19.68], [-0.73, 3.76, 20.19], [-0.73, 6.57, 20.13], [-2.18, 1.35, 20.42], [-0.72, 2.16, 20.87], [-0.73, 5.19, 21.17], [-2.18, 5.26, 22.12], [-0.71, 2.13, 22.7], [-2.23, 2.64, 23.59], [-2.2, 5.4, 23.87], [-0.73, 6.32, 24.25], [-2.2, 1.13, 24.53], [-2.16, 3.93, 24.58], [-0.7, 0.51, 24.03], [0.72, 7.37, 7.12], [-6.53, 3.79, 6.94], [2.18, 6.57, 7.06], [-7.98, 1.39, 7.25], [-6.53, 2.33, 7.65], [-6.53, 5.01, 8.02], [0.73, 5.27, 8.97], [-6.53, 2.35, 9.41], [0.73, 2.41, 10.35], [0.72, 5.4, 10.71], [2.18, 6.23, 11.15], [-7.98, 1.01, 11.37], [0.73, 3.8, 11.37], [-6.53, 0.22, 11.86], [0.73, 3.58, 13.1], [2.18, 7.6, 13.58], [-6.53, 2.78, 13.6], [0.73, 5.17, 13.8], [2.18, 6.0, 14.25], [-6.53, 1.38, 14.62], [-7.98, 1.41, 15.57], [2.18, 6.19, 15.97], [0.73, 6.22, 16.92], [-7.98, 1.59, 17.29], [-6.53, 2.43, 17.74], [0.73, 4.82, 17.94], [-7.98, 0.0, 17.96], [-6.53, 4.01, 18.44], [0.73, 7.38, 19.68], [-6.53, 3.79, 20.15], [2.18, 6.58, 20.15], [-7.98, 1.36, 20.41], [-6.53, 2.21, 20.85], [-6.53, 5.19, 21.17], [0.71, 5.26, 22.09], [-6.52, 2.44, 22.56], [0.81, 2.65, 23.61], [0.75, 5.43, 23.83], [2.18, 6.44, 24.06], [-7.94, 1.15, 24.57], [0.76, 3.97, 24.56], [-6.54, 0.29, 24.89], [-0.68, 1.09, 49.06], [-2.13, 0.14, 47.27], [2.23, 5.84, 46.86], [-0.68, 1.09, 45.65], [-5.03, 6.79, 45.24], [2.23, 5.84, 43.46], [-0.68, 1.09, 41.04], [-2.13, 0.14, 39.25], [2.23, 5.84, 38.85], [-0.68, 1.09, 37.63], [-5.03, 6.79, 37.23], [2.23, 5.84, 35.44], [-0.68, 1.09, 33.02], [-2.13, 0.14, 31.23], [2.21, 5.83, 30.87], [-0.67, 1.09, 29.59], [-5.1, 6.75, 29.25], [2.21, 5.82, 27.41], [-6.48, 2.99, 49.06], [0.77, 2.04, 47.27], [-6.48, 0.14, 46.86], [-6.48, 2.99, 45.65], [-5.03, 1.09, 45.24], [-6.48, 0.14, 43.46], [-6.48, 2.99, 41.04], [0.77, 2.04, 39.25], [-6.48, 0.14, 38.85], [-6.48, 2.99, 37.63], [-5.03, 1.09, 37.23], [-6.48, 0.14, 35.44], [-6.48, 2.99, 33.02], [0.78, 2.03, 31.22], [-6.49, 0.14, 30.8], [-6.48, 2.98, 29.58], [-4.98, 1.13, 29.25], [-6.4, 0.02, 27.26], [-0.68, 6.79, 49.06], [-2.13, 5.84, 47.27], [-0.68, 3.94, 46.86], [-0.68, 6.79, 45.65], [0.77, 4.89, 45.24], [-0.68, 3.94, 43.46], [-0.68, 6.79, 41.04], [-2.13, 5.84, 39.25], [-0.68, 3.94, 38.85], [-0.68, 6.79, 37.63], [0.77, 4.89, 37.23], [-0.68, 3.94, 35.44], [-0.68, 6.79, 33.02], [-2.13, 5.84, 31.23], [-0.68, 3.94, 30.86], [-0.68, 6.79, 29.59], [0.76, 4.87, 29.23], [-0.68, 3.93, 27.44], [-3.58, 4.89, 49.06], [-5.03, 3.94, 47.27], [-3.58, 2.04, 46.86], [-3.58, 4.89, 45.65], [-2.13, 2.99, 45.24], [-3.58, 2.04, 43.46], [-3.58, 4.89, 41.04], [-5.03, 3.94, 39.25], [-3.58, 2.04, 38.85], [-3.58, 4.89, 37.63], [-2.13, 2.99, 37.23], [-3.58, 2.04, 35.44], [-3.58, 4.89, 33.02], [-5.03, 3.94, 31.23], [-3.57, 2.05, 30.87], [-3.58, 4.89, 29.59], [-2.12, 3.0, 29.24], [-3.6, 2.1, 27.42]], "largest_force_eV_per_A": 0.076}, "notes_on_the_results": {"warnings": ["The slab of Si₃N₄ carries a field, by which its levels are put 0.24 eV higher at the interface than in its middle. The values are less sure for that.", "Alone, the slab of Si₃N₄ has states deep in its gap, as a face that isn't fully reconstructed does. Its bare levels, the dipole and the work may therefore be far from a real surface's, and so may the line-up where the crystals hardly bond.", "The joined cell has next to no gap in r²SCAN, so the offsets depend on how the states there are filled.", "Real CrSBr is an antiferromagnet, whose ferromagnetic layers alternate in direction."]}, "run_times": ["structure search with the learned potential PET-MAD and D3 (198 atoms): 547 s on 16 vCPUs (Intel Xeon).", "r²SCAN+rVV10 potentials and edges of a bulk crystal in our DFT code, 2 runs (6 to 14 atoms): 7 to 9 s each on 16 vCPUs (AMD EPYC).", "HSE06 band edges of a bulk crystal in our DFT code, 2 runs (6 to 14 atoms): 12 to 20 s each on 16 vCPUs (AMD EPYC, Intel Xeon).", "r²SCAN+rVV10 relaxation of a slab in our DFT code, 3 runs (72 to 198 atoms): 103 to 2,202 s each on 16 vCPUs (Intel Xeon).", "r²SCAN+rVV10 single point of a slab in our DFT code (198 atoms): 881 s on 60 vCPUs (Intel Xeon).", "r²SCAN+rVV10 single point of a slab in our DFT code, 2 runs (72 to 126 atoms): 96 to 265 s each on 16 vCPUs (Intel Xeon)."]}